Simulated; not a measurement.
{"series": "The (111) films of TiN (rock salt) with both faces ending in Ti", "what_changes": "the thickness", "about": "These values are gathered from the members' own records, and the series may have further members that aren't given here. A pair of members is compared in the methods that have both. The methods disagree on it if two put it in opposite orders, each by more than any stated margin, and it's otherwise too close to tell if one is within that margin. Signs are counted likewise. A percentage is null where the mean size is within the margin. Agreement between methods doesn't show that they're right.", "quantities": [{"quantity": "the ballistic conductance per area along [10-1], in 1/(fΩ m²)", "methods_and_checks": ["Plane-wave DFT in VASP, for perfect, free-standing cuts through the crystal, relaxed in r²SCAN in their shortest repeat, and scaled to each other method's lattice. Sizes are nominal. The ballistic conductance counts the open channels at 300 K, and isn't a resistivity. It hasn't been checked against measurements."], "members": [{"member": "0.37 nm, of Ti2N", "note": "It has moments in r²SCAN, unlike the bulk in these runs. r²SCAN tends to overestimate a metal's moments, so they may be too large or spurious.", "r²SCAN": 1.19, "PBEsol": 1.27, "RPBE": 1.2}, {"member": "0.61 nm, of Ti3N2", "note": "It has moments in r²SCAN, unlike the bulk in these runs. r²SCAN tends to overestimate a metal's moments, so they may be too large or spurious.", "r²SCAN": 0.631, "PBEsol": 0.714, "RPBE": 0.658}, {"member": "1.10 nm, of Ti5N4", "note": "It has moments in r²SCAN, unlike the bulk in these runs. r²SCAN tends to overestimate a metal's moments, so they may be too large or spurious.", "r²SCAN": 0.586, "PBEsol": 0.738, "RPBE": 0.672}, {"member": "1.83 nm, of Ti8N7", "note": "It has moments in r²SCAN, unlike the bulk in these runs. r²SCAN tends to overestimate a metal's moments, so they may be too large or spurious.", "r²SCAN": 0.613, "PBEsol": 0.637, "RPBE": 0.605}, {"member": "3.06 nm, of Ti13N12", "note": "It has moments in r²SCAN, unlike the bulk in these runs. r²SCAN tends to overestimate a metal's moments, so they may be too large or spurious.", "r²SCAN": 0.702, "PBEsol": 0.715, "RPBE": 0.694}], "agreement": {"margin": 0.04, "all methods": {"on_each_member's_sign": {"agree": 5, "disagree": 0}, "on_each_pair's_order": {"agree": 5, "disagree": 0, "too_close_to_tell": 5}}, "PBEsol against r²SCAN": {"on_each_member's_sign": {"agree": 5, "disagree": 0}, "on_each_pair's_order": {"agree": 5, "disagree": 0, "too_close_to_tell": 5}, "mean_difference": 0.0704, "mean_absolute_difference_as_percent_of_the_mean_size": 9.5, "mean_absolute_difference_in_changes_between_members_as_percent_of_their_mean_size": 26.0}, "RPBE against r²SCAN": {"on_each_member's_sign": {"agree": 5, "disagree": 0}, "on_each_pair's_order": {"agree": 5, "disagree": 0, "too_close_to_tell": 5}, "mean_difference": 0.0214, "mean_absolute_difference_as_percent_of_the_mean_size": 3.7, "mean_absolute_difference_in_changes_between_members_as_percent_of_their_mean_size": 17.2}}}, {"quantity": "the ballistic conductance per area along [1-21], in 1/(fΩ m²)", "methods_and_checks": ["Plane-wave DFT in VASP, for perfect, free-standing cuts through the crystal, relaxed in r²SCAN in their shortest repeat, and scaled to each other method's lattice. Sizes are nominal. The ballistic conductance counts the open channels at 300 K, and isn't a resistivity. It hasn't been checked against measurements."], "members": [{"member": "0.37 nm, of Ti2N", "note": "It has moments in r²SCAN, unlike the bulk in these runs. r²SCAN tends to overestimate a metal's moments, so they may be too large or spurious.", "r²SCAN": 1.26, "PBEsol": 1.32, "RPBE": 1.26}, {"member": "0.61 nm, of Ti3N2", "note": "It has moments in r²SCAN, unlike the bulk in these runs. r²SCAN tends to overestimate a metal's moments, so they may be too large or spurious.", "r²SCAN": 0.632, "PBEsol": 0.724, "RPBE": 0.665}, {"member": "1.10 nm, of Ti5N4", "note": "It has moments in r²SCAN, unlike the bulk in these runs. r²SCAN tends to overestimate a metal's moments, so they may be too large or spurious.", "r²SCAN": 0.567, "PBEsol": 0.725, "RPBE": 0.659}, {"member": "1.83 nm, of Ti8N7", "note": "It has moments in r²SCAN, unlike the bulk in these runs. r²SCAN tends to overestimate a metal's moments, so they may be too large or spurious.", "r²SCAN": 0.597, "PBEsol": 0.621, "RPBE": 0.59}, {"member": "3.06 nm, of Ti13N12", "note": "It has moments in r²SCAN, unlike the bulk in these runs. r²SCAN tends to overestimate a metal's moments, so they may be too large or spurious.", "r²SCAN": 0.688, "PBEsol": 0.699, "RPBE": 0.683}], "agreement": {"margin": 0.04, "all methods": {"on_each_member's_sign": {"agree": 5, "disagree": 0}, "on_each_pair's_order": {"agree": 5, "disagree": 0, "too_close_to_tell": 5}}, "PBEsol against r²SCAN": {"on_each_member's_sign": {"agree": 5, "disagree": 0}, "on_each_pair's_order": {"agree": 5, "disagree": 0, "too_close_to_tell": 5}, "mean_difference": 0.069, "mean_absolute_difference_as_percent_of_the_mean_size": 9.2, "mean_absolute_difference_in_changes_between_members_as_percent_of_their_mean_size": 24.5}, "RPBE against r²SCAN": {"on_each_member's_sign": {"agree": 5, "disagree": 0}, "on_each_pair's_order": {"agree": 5, "disagree": 0, "too_close_to_tell": 5}, "mean_difference": 0.0226, "mean_absolute_difference_as_percent_of_the_mean_size": 3.7, "mean_absolute_difference_in_changes_between_members_as_percent_of_their_mean_size": 16.0}}}, {"quantity": "the excess energy over the bulk and any surplus element, for the nominal surface, as a mean of both faces, in J/m²", "methods_and_checks": ["Plane-wave DFT in VASP, for perfect, free-standing cuts through the crystal, relaxed in r²SCAN in their shortest repeat, and scaled to each other method's lattice. Sizes are nominal. The ballistic conductance counts the open channels at 300 K, and isn't a resistivity. It hasn't been checked against measurements."], "members": [{"member": "0.37 nm, of Ti2N", "note": "It has moments in r²SCAN, unlike the bulk in these runs. r²SCAN tends to overestimate a metal's moments, so they may be too large or spurious.", "r²SCAN": 1.91, "PBEsol": 1.92, "RPBE": 1.62}, {"member": "0.61 nm, of Ti3N2", "note": "It has moments in r²SCAN, unlike the bulk in these runs. r²SCAN tends to overestimate a metal's moments, so they may be too large or spurious.", "r²SCAN": 1.91, "PBEsol": 1.98, "RPBE": 1.65}, {"member": "1.10 nm, of Ti5N4", "note": "It has moments in r²SCAN, unlike the bulk in these runs. r²SCAN tends to overestimate a metal's moments, so they may be too large or spurious.", "r²SCAN": 1.89, "PBEsol": 1.89, "RPBE": 1.6}, {"member": "1.83 nm, of Ti8N7", "note": "It has moments in r²SCAN, unlike the bulk in these runs. r²SCAN tends to overestimate a metal's moments, so they may be too large or spurious.", "r²SCAN": 1.82, "PBEsol": 1.81, "RPBE": 1.53}, {"member": "3.06 nm, of Ti13N12", "note": "It has moments in r²SCAN, unlike the bulk in these runs. r²SCAN tends to overestimate a metal's moments, so they may be too large or spurious.", "r²SCAN": 1.84, "PBEsol": 1.83, "RPBE": 1.54}], "agreement": {"margin": 0.03, "all methods": {"on_each_member's_sign": {"agree": 5, "disagree": 0}, "on_each_pair's_order": {"agree": 6, "disagree": 0, "too_close_to_tell": 4}}, "PBEsol against r²SCAN": {"on_each_member's_sign": {"agree": 5, "disagree": 0}, "on_each_pair's_order": {"agree": 6, "disagree": 0, "too_close_to_tell": 4}, "mean_difference": 0.012, "mean_absolute_difference_as_percent_of_the_mean_size": 1.1, "mean_absolute_difference_in_changes_between_members_as_percent_of_their_mean_size": 72.0}, "RPBE against r²SCAN": {"on_each_member's_sign": {"agree": 5, "disagree": 0}, "on_each_pair's_order": {"agree": 6, "disagree": 0, "too_close_to_tell": 4}, "mean_difference": -0.286, "mean_absolute_difference_as_percent_of_the_mean_size": 15.3, "mean_absolute_difference_in_changes_between_members_as_percent_of_their_mean_size": 32.0}}}]}